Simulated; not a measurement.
{"property": "migration barrier, by several methods", "host": "InP", "host_structure": "zinc-blende", "defect": "interstitial Ga", "charge": 1, "unpaired_electrons": 0, "definition": "The highest point of the lowest path that was found on which the guest can travel without end in at least one direction, counted from the defect's lowest form (a form is a relaxed local minimum), at a fixed charge and spin. As for diffusion in equilibrium, the path needn't pass through that form, though a guest that starts there has to get out of it first. The guest may take a host atom's site while that atom stays beside it (within 3.3 Å for the lowest form, unless the path has a lower one, and about 4.7 Å on the way, or 0.3 Å more in the larger cell). It leaves out the energy to form the defect, and any trapping at others. That path is r²SCAN's, for travel in all three dimensions. A rough first look in r²SCAN tried the charges +3 and +1. This one was taken as the lowest of those over part of the gap. It needn't be the stable one at a given Fermi level.", "in_every_method": "The structures are r²SCAN's, in fixed supercells on the host's r²SCAN lattice, and the other methods' values are at those. A method shares the doubts of those that it builds on. There is no zero-point, thermal or spin–orbit term, and the two functionals have no added dispersion term. The values are for supercells with no spin polarisation, and a state with opposite moments on two parts of the defect can be lower. A charged cell has a uniform background, and no correction, which would nearly cancel in a barrier.", "check_against_measurements": "The measured barriers were of guests and vacancies, mostly in silicon, all under 2.1 eV, and none of a halogen. RPA+ and CCSD(T) came no nearer than r²SCAN. The search can miss a lower form or path, which no later method would mend, and a measured barrier can include trapping or be along a harder direction.", "methods": [{"method": "r²SCAN", "program": "dft", "how": "Plane-wave PAW DFT, on the host's r²SCAN lattice, with the supercell fixed and all atoms free. Forms were relaxed from many starts and joined by climbing-image elastic bands, in r²SCAN at 420 eV, in 64 sites with 2×2×2 k-points. The search then went on from its low forms and hops in 216 sites with one mean-value k-point. In all it took 88 relaxations and 58 bands in r²SCAN. r²SCAN's barrier is from single points on the deciding structures, at 520 eV with 2×2×2 k-points. Those runs were made earlier, and aren't among the times below.", "known_error": "It missed 20 measured barriers in covalent semiconductors by 0.11 eV on average (at worst 0.75 too low).", "barrier_eV": 1.09}, {"method": "HSE06", "program": "dft", "how": "r²SCAN's value, plus the change from r²SCAN to HSE06 in self-consistent single points, in 64 sites at 520 eV with 2×2×2 k-points.", "known_error": "It missed 20 measured barriers in covalent semiconductors by 0.14 eV on average (at worst 0.76 too low).", "barrier_eV": 1.14}, {"method": "RPA+ on r²SCAN's orbitals", "program": "dft", "how": "r²SCAN's value, plus the change from r²SCAN to exact exchange with random-phase correlation and a local short-range correction, evaluated once on r²SCAN's orbitals. That is for the whole cell of 64 sites at 500 eV, without the cores' correlation, at the one k-point (½, ½, 0).", "known_error": "It missed 19 measured barriers in covalent semiconductors by 0.11 eV on average (at worst 0.78 too low). Another k-point moved its change by up to 0.24 eV in a test with a small gap, and by 0.03 or less in four others.", "barrier_eV": 1.04, "each_run_with_its_scf": ["20.6 minutes on 32 vCPUs, with 20 GiB", "21.6 minutes on 32 vCPUs, with 20 GiB"]}, {"method": "RPA+ on HSE06's orbitals", "program": "dft", "how": "HSE06's value, plus the change from HSE06 to exact exchange with random-phase correlation and a local short-range correction, evaluated once on HSE06's orbitals. That is for the whole cell of 64 sites at 500 eV, without the cores' correlation, at the one k-point (½, ½, 0).", "known_error": "It missed 20 measured barriers in covalent semiconductors by 0.11 eV on average (at worst 0.77 too low). Other k-points moved its change by up to 0.05 eV in five hops in Si and Ge.", "barrier_eV": 1.04, "each_run_with_its_scf": ["23.9 minutes on 32 vCPUs, with 27 GiB", "25.0 minutes on 32 vCPUs, with 28 GiB"]}, {"method": "CCSD(T) embedded in RPA+", "program": "dft", "how": "The value in RPA+ on HSE06's orbitals, plus the change when coupled cluster with singles, doubles and perturbative triples replaces it for 74 electrons on and around 1 Ga, 4 P and 3 In, in the same cell and at the same k-point. It keeps about 8 to 11 virtual natural orbitals for each occupied one, with an MP2 correction for more. The rest of the crystal stays in RPA+.", "known_error": "It missed 20 measured barriers in covalent semiconductors by 0.11 eV on average (at worst 0.73 too low). A larger region or more virtual orbitals moved it by up to 0.03 eV in five simple closed-shell hops.", "doubts": ["Some of these results are doubtful; see the notes after them."], "barrier_eV": 1.08, "each_run_with_its_scf_and_rpa": ["102.6 minutes on 60 vCPUs, with 55 GiB", "84.5 minutes on 60 vCPUs, with 56 GiB"], "notes_on_the_results": {"doubts": ["The region's orbitals weren't clearly set apart from the rest in both structures, so the two regions may not be alike."]}}], "warnings_in_those_runs": {"correlation_precision": "With these settings, the correlated method runs partly below double precision."}, "structures": {"about": "r²SCAN's places in the smaller cell, in Å, of the atoms near the change, at the minimum and then at the saddle, where like atoms are paired by nearness. The saddle needn't lie beside the minimum, so the arrows needn't show a single hop, and an atom's periodic image may be nearer to the guest than the place that is shown. A star marks CCSD(T)'s region.", "unit_cell_ang": [[5.907, 0.0, 0.0], [0.0, 5.907, 0.0], [0.0, 0.0, 5.907]], "supercell_ang": [[0.0, 0.0, 11.814], [11.814, 0.0, 0.0], [0.0, 11.814, 0.0]], "atoms": ["Ga* 0.00 0.00 0.00 → -0.69 0.69 0.69", "P* 1.48 1.48 1.48 → 1.54 1.54 1.54", "P* -1.48 1.48 -1.48 → -1.54 1.54 -1.54", "P* -1.48 -1.48 1.48 → -1.54 -1.55 1.54", "P* 1.48 -1.49 -1.48 → 1.44 -1.44 -1.44", "In* 0.00 0.00 3.08 → 0.10 -0.09 3.21", "In* -3.08 0.00 0.00 → -3.20 -0.10 -0.09", "In* 0.00 3.08 0.00 → 0.09 3.20 -0.10", "In 0.00 -3.08 0.00 → -0.02 -2.97 0.02", "In 3.08 -0.01 0.00 → 2.97 0.02 0.02", "In 0.00 0.00 -3.08 → -0.02 0.02 -2.97"]}, "run_times": ["r²SCAN single point, in the DFT code, 2 runs (65 atoms): 26 to 27 s each on 16 vCPUs (AMD EPYC).", "HSE06 single point, in the DFT code, 2 runs (65 atoms): 169 to 237 s each on 16 vCPUs (AMD EPYC).", "RPA+ single point on r²SCAN's orbitals, in the DFT code, 2 runs (65 atoms): 1,240 to 1,300 s each on 32 vCPUs (AMD EPYC).", "RPA+ single point on HSE06's orbitals, in the DFT code, 2 runs (65 atoms): 1,437 to 1,503 s each on 32 vCPUs (AMD EPYC).", "CCSD(T) within RPA+ single point on HSE06's orbitals, in the DFT code, with no result, 2 runs (65 atoms): 2,522 to 2,894 s each on 32 vCPUs (AMD EPYC).", "CCSD(T) within RPA+ single point on HSE06's orbitals, in the DFT code, 2 runs (65 atoms): 5,068 to 6,159 s each on 60 vCPUs (Intel Xeon)."]}